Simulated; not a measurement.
{"formula": "FrLa2F7", "space_group": "Cmmm", "property": "effective masses", "method": {"name": "r²SCAN without spin–orbit coupling or phonons, as the bare bands' conductivity masses, averaged over each edge's carriers at 300 K", "program": "The DFT code and BoltzTraP2 26.3.1", "known_error": "In our tests against HSE06 with spin–orbit coupling, r²SCAN's mean masses were 8% off for the electrons of 12 semiconductors and 13% off for the holes of nine, which were mostly too light."}, "notes": ["A carrier's mass is the harmonic mean over directions.", "The distance to the next band is the least at one k-point, among the states within 0.1 eV of the edge.", "Spin–orbit coupling on its heavy atoms can change the masses markedly.", "Values are capped at 50 mₑ. A heavier mass is only rough, and the interpolation's noise can make it far too light.", "The remaining notes are on the crystal's structure and ground state.", "Nearly all the compounds of Fr from which the hull is built are copies of like elements' compounds, so a missing competing phase is likelier than usual.", "The gap of a halide in r²SCAN is typically 25 to 35% too narrow, by our tests."], "structure": {"cell": {"a": 7.509, "b": 12.205, "c": 4.682}, "sites": [["Fr", "2a", 0, 0, 0], ["La", "4j", 0, 0.3073, 0.5], ["F", "2c", 0.5, 0, 0.5], ["F", "4i", 0, 0.2889, 0], ["F", "8q", 0.1892, 0.1472, 0.5]], "relaxed_in": "r²SCAN", "starting_structure": "a guess, made by putting other elements into another crystal's structure, with its cell estimated from like compounds, by learned potentials and a fit to DFT's volumes"}, "values": {"electron_mass_mₑ": 0.6, "electron_masses_by_direction_mₑ": {"along a": 0.55, "along c": 0.63, "along b": 0.63}, "electron_density_of_states_mass_mₑ": 0.59, "effective_density_of_conduction_states_at_300_K_per_cm3": 1.1e+19, "conduction_bottom_at": "Γ", "distance_to_the_next_conduction_band_eV": 0.36, "hole_mass_mₑ": 2.7, "hole_masses_by_direction_mₑ": {"along a": 0.99, "along b": 10, "along c": "over 50"}, "hole_density_of_states_mass_mₑ": 9.8, "effective_density_of_valence_states_at_300_K_per_cm3": 7.7e+20, "valence_top_at": "Γ", "distance_to_the_next_valence_band_eV": 0.0}, "ground_state": {"method": "r²SCAN", "program": "dft", "energy_above_hull_meV_per_atom": 51, "magnetic_order": "none"}, "notes_on_the_results": {"notes": ["Holes, whose edge lies at Γ: 0.99 mₑ along a, 10.1 along b and 75 along c, with a harmonic mean of 2.67. Their density-of-states mass, with all bands and valleys, is 9.80 mₑ. At the edge's own wavevector, the next band lies 0.09 eV lower. Among the states within 0.1 eV of the edge, that vertical distance falls to zero."]}, "run_times": {"this_property": ["r²SCAN single point with band energies (10 atoms, 54 k-points, bands at 54 k-points): 23 s on 4 vCPUs (Intel Xeon).", "r²SCAN single point with band energies, 4 runs (10 atoms, 54 k-points): from 7 s to 25 s (both of those: bands at 320 k-points) on 16 vCPUs, summing to 72 s.", "BoltzTraP2, band interpolation and Boltzmann transport (10 atoms, 7 bands, 562 irreducible k-points): 6 s on 4 vCPUs (AMD EPYC).", "Together these used 21 vCPU-minutes."]}}